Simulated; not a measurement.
{"material": "Cmcm Sr₃Sn₂O₇(100) on R-3m NaHoS₂(10-14)", "family": "junctions of semiconductors and insulators", "design": {"substrate": "NaHoS2", "film": "Sr3Sn2O7", "fit": 1}, "method": "One abrupt interface between two stoichiometric slabs in vacuum, at 0 K, with the film strained to the substrate. Indices are on the axes of each space group's standard setting. Each crystal was relaxed beforehand in r²SCAN+rVV10 in VASP. The learned potential PET-MAD ranked its faces and endings, and with D3 chose the arrangement, and but for magnetic metals and some other magnets set the film's thinning and inner displacements and each slab's far face, which DFT holds as they are. r²SCAN+rVV10 in our DFT code (PAW, 480 eV, dipole correction) relaxed up to 6 Å on each side of the interface, and the same atoms of each slab alone, for up to three pairs of endings. The values are those of the pair with the highest work of separation less the cost of its two cuts, which is the potential's less what the bare slabs gain in DFT. Band edges are those of the unstrained bulk crystals in HSE06, plus any spin–orbit shift from r²SCAN in VASP, lined up by the atoms' potentials in each slab's middle, and followed to the interface along any field there.", "check_against_measurements": {"summary": "The valence offsets were compared with published measurements on 103 pairs, whatever face was measured, and the conduction offsets on 40, many of them derived from measured gaps. They were 0.91 and 0.93 eV off (root mean square). Half of the valence offsets were within 0.38 eV, but 19 missed by over 1 eV, and the worst by 3.9 eV. Sorted afterwards, those with a face that is said to be made neutral by a partly filled plane, or with a warning of a field, did no better than predicting no change, and those with a gap of over 6 eV were about 1.2 eV off. The work and the dipole are unchecked. About a fifth of the library was added after this comparison: most of its magnets, ordered alloys and semimetals, every crystal of over 24 atoms, and those with Pr, Nd or a noble gas.", "properties": {"valence offset": {"bar": "missed, with a mean error in a change of 0.92 eV, against a bar of 0.35 and 1.76 for predicting no change", "least_change_taken_as_resolved": "0.95 eV"}, "conduction offset": {"bar": "missed, with a mean error in a change of 0.70 eV, against a bar of 0.35 and 1.42 for predicting no change", "least_change_taken_as_resolved": "0.95 eV"}}}, "known_limit": "Where our DFT code holds a lanthanide's 4f shell in the core, it uses pslibrary's PAW files with an added f projector. That projector was set by agreement with VASP, so a repeat in VASP isn't wholly independent. Our DFT code often warns that a k-mesh, which is shifted off Γ, lacks the crystal's symmetry. For 107 bulk crystals with that warning, the HSE06 gaps were within 0.1 eV of VASP's. Its effect on the slabs is untested.", "warnings": ["The 4f electrons of Ho are held in the core, as for a trivalent atom, by pslibrary's PAW files with an added f projector that was set by agreement with VASP.", "Nothing tests how far the two crystals would react in time, or whether this interface could be grown. Other faces, endings or oxygen contents can give very different values."], "substrate": {"formula": "NaHoS2", "space_group": "R-3m", "lattice_lengths_A": [3.932, 3.932, 19.651], "face": "(10-14)", "cells_in_the_ending": 1, "outer_planes_before_relaxing": "NaHoS₂, NaHoS₂ at 2.9 Å", "on_the_relaxed_bare_face": "each element's outermost atom lies at a depth of 0.0 Å for S, 0.1 Å for Na and 0.3 Å for Ho", "hse06_gap_eV": 3.11, "r2scan_rvv10_gap_without_spin_orbit_coupling_eV": 2.61, "spin_orbit_coupling_included": true, "bare_ionisation_energy_eV": 5.76, "bare_electron_affinity_eV": 2.65}, "film": {"formula": "Sr3Sn2O7", "space_group": "Cmcm", "lattice_lengths_A": [20.533, 5.791, 5.709], "face": "(100)", "cells_in_the_ending": 1, "outer_planes_before_relaxing": "Sr₂O₂, Sn₂O₂ at 1.9 Å, O₂ at 2.3 Å", "on_the_relaxed_bare_face": "each element's outermost atom lies at a depth of 0.0 Å for O, 0.1 Å for Sr and 2.0 Å for Sn", "note": "The lattice lengths are the unstrained crystal's, and the bare levels the strained film's.", "hse06_gap_eV": 4.13, "r2scan_rvv10_gap_without_spin_orbit_coupling_eV": 3.16, "spin_orbit_coupling_included": true, "bare_ionisation_energy_eV": 5.1, "bare_electron_affinity_eV": 0.97}, "fit": "2 cells of Sr₃Sn₂O₇(100) on 2 of NaHoS₂(10-14), with [011] along [1-210], in 62.7 Å² and 152 atoms; the film is strained by −1.7% and −3.6% in the plane and +2.4% along its normal", "values": {"valence_offset_eV": -2.02, "conduction_offset_eV": -1.0, "work_of_separation_J_per_m2": 1.41, "shortest_distance_across_A": 2.27, "interface_dipole_eV": -2.68, "alignment": "staggered (type II), with the lower conduction edge in Sr₃Sn₂O₇ and the higher valence edge in NaHoS₂"}, "standard_errors": {}, "definitions": {"valence_offset_eV": "The film's valence edge less the substrate's.", "conduction_offset_eV": "The film's conduction edge less the substrate's.", "work_of_separation_J_per_m2": "The energy to part the interface into two relaxed slabs, with the film still strained.", "shortest_distance_across_A": "The shortest distance between an atom of the substrate and one of the film.", "interface_dipole_eV": "How far joining raises the film's levels against the substrate's, from where a common vacuum level puts them."}, "search": ["the learned potential PET-MAD, with D3's dispersion, relaxed 32 placings, and has a work of separation of 1.50 J/m² for this one", "NaHoS₂ ends, before relaxing and in one cell of its face, in NaHoS₂, NaHoS₂ at 2.9 Å", "Sr₃Sn₂O₇ ends, before relaxing and in one cell of its face, in Sr₂O₂, Sn₂O₂ at 1.9 Å, O₂ at 2.3 Å", "the potential has no spin, and was given Y in place of Ho"], "other_endings": [], "bonding": "shortest distance across 2.27 Å (O–Ho, the film's atom first); contacts within 1.17 times their covalent radii and 0.7 Å of both atoms' shortest: O–Ho 3.2 per nm² at 2.27 Å, O–Na 3.2 per nm² at 2.61 Å, Sr–S 6.4 per nm² at 2.81–2.83 Å", "structure": {"cell_A": [[7.865, 0.0, 0.0], [0.0, 7.97, 0.0], [0.0, 0.0, 51.84]], "symbols": "S Na Ho S S Na Ho S S Na Ho S S Na Ho S S Na Ho S S Na Ho S S Na Ho S S Na Ho S S Na Ho S S Na Ho S S Na Ho S S Na Ho S S Na Ho S S Na Ho S O O Sr Sr O O Sn Sn O O Sr Sr O O O O Sn Sn O O Sr Sr O O O O Sr Sr O O Sn Sn O O Sr Sr O O O O Sn Sn O O Sr Sr O O O O Sr Sr O O Sn Sn O O Sr Sr O O O O Sn Sn O O Sr Sr O O O O Sr Sr O O Sn Sn O O Sr Sr O O O O Sn Sn O O Sr Sr O O", "substrate_atoms": 56, "positions_from_the_learned_potential_A": [[1.97, 6.38, 6.76], [0.0, 4.3, 6.88], [0.0, 0.18, 7.05], [1.97, 2.11, 6.96], [3.93, 0.34, 9.69], [1.96, 6.21, 9.68], [1.97, 2.27, 9.7], [7.86, 4.14, 9.79], [1.97, 2.31, 12.46], [0.0, 0.21, 12.53], [0.0, 4.19, 12.53], [1.97, 6.08, 12.61], [3.93, 4.25, 15.26], [1.97, 2.15, 15.33], [1.97, 6.13, 15.33], [0.0, 0.05, 15.41], [1.97, 6.19, 18.06], [0.0, 4.09, 18.13], [0.0, 0.1, 18.13], [1.97, 1.99, 18.21], [3.94, 0.15, 20.86], [1.96, 6.01, 20.94], [1.97, 2.06, 20.95], [0.0, 3.91, 21.07], [1.98, 2.06, 23.68], [7.85, 7.94, 23.84], [3.92, 4.05, 23.94], [1.95, 5.88, 23.71], [5.9, 6.38, 6.76], [3.94, 4.3, 6.88], [3.93, 0.18, 7.05], [5.9, 2.11, 6.96], [0.0, 0.34, 9.69], [5.9, 6.21, 9.68], [5.9, 2.27, 9.7], [3.93, 4.14, 9.79], [5.9, 2.31, 12.46], [3.93, 0.21, 12.53], [3.93, 4.19, 12.53], [5.9, 6.08, 12.61], [7.86, 4.25, 15.26], [5.9, 2.15, 15.33], [5.9, 6.13, 15.33], [3.93, 0.05, 15.41], [5.9, 6.19, 18.06], [3.93, 4.09, 18.13], [3.93, 0.1, 18.13], [5.9, 1.99, 18.21], [7.86, 0.16, 20.86], [5.9, 6.0, 20.95], [5.9, 2.07, 20.95], [3.93, 3.92, 21.07], [5.88, 2.09, 23.68], [3.96, 7.92, 23.85], [0.02, 4.01, 23.94], [5.91, 5.84, 23.73], [2.11, 1.84, 45.08], [1.81, 6.1, 45.08], [3.75, 7.85, 44.95], [7.76, 7.76, 44.94], [7.82, 1.48, 43.2], [1.48, 3.92, 43.17], [1.91, 1.93, 43.03], [1.92, 5.91, 43.03], [2.33, 7.91, 42.83], [3.88, 2.35, 42.8], [0.03, 7.97, 40.95], [3.94, 0.02, 40.95], [2.14, 5.71, 40.97], [1.67, 2.12, 40.97], [1.94, 7.94, 39.19], [3.91, 1.96, 39.24], [1.95, 5.95, 38.91], [1.94, 1.96, 38.91], [7.84, 1.96, 38.62], [1.94, 3.95, 38.67], [7.85, 7.92, 37.01], [3.9, 7.96, 37.01], [1.74, 6.13, 36.84], [2.15, 1.78, 36.84], [4.11, 7.76, 34.58], [7.64, 0.15, 34.58], [1.93, 1.98, 34.42], [1.95, 5.93, 34.42], [1.94, 7.93, 32.81], [3.9, 1.96, 32.75], [3.91, 7.94, 32.52], [7.84, 7.94, 32.51], [7.85, 1.96, 32.23], [1.94, 3.96, 32.18], [1.93, 5.9, 30.48], [1.9, 1.96, 30.47], [0.25, 7.77, 30.47], [3.69, 0.19, 30.47], [3.59, 5.95, 28.56], [5.9, 7.63, 28.69], [0.01, 7.95, 28.43], [3.93, 0.01, 28.43], [1.97, 0.35, 28.29], [4.29, 2.0, 28.29], [2.06, 6.14, 26.53], [1.98, 2.0, 26.53], [7.74, 0.08, 26.39], [4.05, 7.86, 26.38], [6.04, 5.82, 45.08], [5.74, 2.12, 45.08], [7.68, 3.87, 44.95], [3.83, 3.77, 44.94], [3.89, 5.46, 43.2], [5.41, 7.91, 43.17], [5.84, 5.92, 43.03], [5.86, 1.92, 43.03], [6.26, 3.92, 42.83], [7.82, 6.34, 42.8], [3.96, 3.98, 40.95], [0.01, 4.01, 40.95], [6.08, 1.72, 40.97], [5.6, 6.11, 40.97], [5.88, 3.95, 39.19], [7.84, 5.95, 39.24], [5.88, 1.96, 38.91], [5.87, 5.95, 38.91], [3.91, 5.95, 38.62], [5.87, 7.94, 38.67], [3.92, 3.93, 37.01], [7.83, 3.97, 37.01], [5.67, 2.14, 36.84], [6.08, 5.77, 36.84], [0.18, 3.78, 34.58], [3.71, 4.13, 34.58], [5.86, 5.96, 34.42], [5.88, 1.94, 34.42], [5.88, 3.95, 32.81], [7.84, 5.95, 32.75], [7.84, 3.95, 32.52], [3.91, 3.95, 32.51], [3.91, 5.95, 32.23], [5.88, 7.95, 32.18], [5.85, 1.93, 30.49], [5.83, 5.91, 30.5], [4.16, 3.8, 30.44], [7.64, 4.17, 30.43], [7.52, 2.0, 28.58], [1.96, 3.6, 28.52], [3.94, 3.97, 28.36], [7.85, 3.98, 28.36], [5.89, 4.35, 28.16], [0.35, 5.95, 28.26], [5.98, 1.91, 26.53], [5.95, 6.18, 26.54], [3.78, 4.03, 26.19], [0.08, 3.82, 26.19]], "relaxed_positions_A": [[1.97, 6.38, 6.76], [0.0, 4.3, 6.88], [0.0, 0.18, 7.05], [1.97, 2.11, 6.96], [3.93, 0.34, 9.69], [1.96, 6.21, 9.68], [1.97, 2.27, 9.7], [7.86, 4.14, 9.79], [1.97, 2.31, 12.46], [0.0, 0.21, 12.53], [0.0, 4.19, 12.53], [1.97, 6.08, 12.61], [3.93, 4.25, 15.26], [1.97, 2.15, 15.33], [1.97, 6.13, 15.33], [0.0, 0.05, 15.41], [1.97, 6.19, 18.06], [0.0, 4.09, 18.13], [0.0, 0.1, 18.13], [1.97, 1.99, 18.21], [3.93, 0.16, 20.85], [1.96, 6.0, 20.91], [1.97, 2.05, 20.92], [0.0, 3.9, 21.07], [1.98, 2.07, 23.65], [7.85, 7.93, 23.76], [3.92, 4.03, 23.89], [1.95, 5.85, 23.68], [5.9, 6.38, 6.76], [3.94, 4.3, 6.88], [3.93, 0.18, 7.05], [5.9, 2.11, 6.96], [0.0, 0.34, 9.69], [5.9, 6.21, 9.68], [5.9, 2.27, 9.7], [3.93, 4.14, 9.79], [5.9, 2.31, 12.46], [3.93, 0.21, 12.53], [3.93, 4.19, 12.53], [5.9, 6.08, 12.61], [7.86, 4.25, 15.26], [5.9, 2.15, 15.33], [5.9, 6.13, 15.33], [3.93, 0.05, 15.41], [5.9, 6.19, 18.06], [3.93, 4.09, 18.13], [3.93, 0.1, 18.13], [5.9, 1.99, 18.21], [7.86, 0.17, 20.85], [5.9, 6.0, 20.91], [5.89, 2.06, 20.92], [3.93, 3.91, 21.07], [5.88, 2.1, 23.66], [3.96, 7.91, 23.76], [0.01, 3.99, 23.89], [5.91, 5.82, 23.7], [2.12, 1.83, 45.05], [1.81, 6.1, 45.05], [3.75, 7.85, 44.92], [7.77, 7.75, 44.91], [7.82, 1.47, 43.17], [1.49, 3.92, 43.14], [1.91, 1.93, 43.0], [1.93, 5.9, 43.0], [2.33, 7.9, 42.8], [3.89, 2.35, 42.77], [0.03, 7.96, 40.92], [3.94, 0.02, 40.92], [2.15, 5.7, 40.94], [1.67, 2.12, 40.94], [1.95, 7.93, 39.16], [3.91, 1.96, 39.21], [1.95, 5.94, 38.88], [1.94, 1.96, 38.88], [7.85, 1.96, 38.59], [1.95, 3.95, 38.64], [7.85, 7.91, 36.98], [3.9, 7.95, 36.98], [1.74, 6.12, 36.81], [2.15, 1.78, 36.81], [4.12, 7.76, 34.55], [7.64, 0.14, 34.55], [1.94, 1.97, 34.39], [1.95, 5.92, 34.39], [1.95, 7.93, 32.78], [3.91, 1.96, 32.72], [3.91, 7.93, 32.48], [7.85, 7.93, 32.48], [7.85, 1.96, 32.2], [1.95, 3.96, 32.15], [1.94, 5.89, 30.43], [1.9, 1.96, 30.43], [0.26, 7.76, 30.44], [3.69, 0.19, 30.44], [3.6, 5.95, 28.54], [5.9, 7.64, 28.67], [0.01, 7.95, 28.4], [3.93, 0.0, 28.41], [1.97, 0.36, 28.27], [4.3, 2.0, 28.27], [2.06, 6.15, 26.48], [1.99, 1.99, 26.48], [7.74, 0.07, 26.37], [4.05, 7.87, 26.37], [6.05, 5.82, 45.05], [5.74, 2.11, 45.05], [7.68, 3.86, 44.92], [3.83, 3.77, 44.91], [3.89, 5.46, 43.17], [5.42, 7.9, 43.14], [5.84, 5.91, 43.0], [5.86, 1.92, 43.0], [6.26, 3.92, 42.8], [7.82, 6.33, 42.77], [3.96, 3.98, 40.92], [0.01, 4.0, 40.92], [6.08, 1.72, 40.94], [5.61, 6.1, 40.94], [5.88, 3.95, 39.16], [7.85, 5.94, 39.21], [5.88, 1.96, 38.88], [5.88, 5.94, 38.88], [3.91, 5.94, 38.59], [5.88, 7.93, 38.64], [3.92, 3.93, 36.98], [7.83, 3.97, 36.98], [5.67, 2.14, 36.81], [6.09, 5.76, 36.81], [0.19, 3.77, 34.55], [3.71, 4.13, 34.55], [5.87, 5.95, 34.39], [5.89, 1.94, 34.39], [5.88, 3.94, 32.78], [7.84, 5.94, 32.72], [7.84, 3.95, 32.48], [3.91, 3.95, 32.48], [3.92, 5.94, 32.2], [5.88, 7.94, 32.15], [5.86, 1.93, 30.44], [5.84, 5.9, 30.45], [4.15, 3.8, 30.41], [7.65, 4.16, 30.41], [7.53, 2.0, 28.55], [1.96, 3.61, 28.49], [3.94, 3.97, 28.32], [7.85, 3.98, 28.32], [5.9, 4.37, 28.16], [0.37, 5.95, 28.24], [5.97, 1.9, 26.48], [5.95, 6.17, 26.49], [3.8, 4.02, 26.16], [0.07, 3.82, 26.16]], "largest_force_eV_per_A": 0.051}, "run_times": ["structure search with the learned potential PET-MAD and D3 (152 atoms): 303 s on 16 vCPUs (AMD EPYC).", "r²SCAN+rVV10 potentials and edges of a bulk crystal in our DFT code, 2 runs (4 to 24 atoms): 4 to 11 s each on 16 vCPUs (AMD EPYC).", "HSE06 band edges of a bulk crystal in our DFT code (4 atoms): 23 s on 16 vCPUs (Intel Xeon).", "HSE06 band edges of a bulk crystal in our DFT code (24 atoms): 8 s on 60 vCPUs (AMD EPYC).", "r²SCAN+rVV10 relaxation of a slab in our DFT code, 3 runs (56 to 152 atoms): 35 to 317 s each on 16 vCPUs (AMD EPYC).", "r²SCAN+rVV10 single point of a slab in our DFT code, 3 runs (56 to 152 atoms): 40 to 220 s each on 16 vCPUs (AMD EPYC)."]}